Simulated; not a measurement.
{"formula": "Ba6As3Br2Cl", "space_group": "P-3m1", "property": "band gap", "method": {"name": "HSE06, without phonons or spin–orbit coupling, but for the values that name the coupling", "program": "dft", "known_error": "In our tests on 150 semiconductors to which it gave 1 to 4 eV, HSE06 missed the measured gap by 0.3 eV on average, and was up to about 1 eV too narrow in ionic ones."}, "values": {"band_gap_eV": 1.76, "gap_type": "direct", "valence_top_at": "M", "conduction_bottom_at": "M", "least_direct_gap_eV": 1.76, "band_gap_with_spin_orbit_eV": 1.73}, "structure": {"cell": {"a": 4.75, "c": 22.922}, "sites": [["Ba", "2c", 0, 0, 0.2645], ["Ba", "2d", "1/3", "2/3", 0.0747], ["Ba", "2d", "1/3", "2/3", 0.5861], ["As", "1a", 0, 0, 0], ["As", "2d", "1/3", "2/3", 0.3392], ["Br", "2d", "1/3", "2/3", 0.8304], ["Cl", "1b", 0, 0, 0.5]], "relaxed_in": "r²SCAN+rVV10", "starting_structure": "a guess, made by putting other elements into another crystal's structure, and relaxing or resizing it with learned potentials"}, "ground_state": {"method": "r²SCAN+rVV10", "program": "dft", "energy_above_hull_meV_per_atom": 0, "band_gap_eV": 1.32, "magnetic_order": "none"}, "notes_on_the_results": {"notes": ["The gap with spin–orbit coupling is HSE06's, less the 0.03 eV that the coupling takes from the gap in r²SCAN on this structure."]}, "run_times": {"this_property": ["HSE06 single point with band energies (12 atoms, 36 k-points, bands at 3 k-points): 42 s on 16 vCPUs (Intel Xeon).", "r²SCAN single point, 2 runs (12 atoms): 4 s (25 k-points) and 22 s (144 k-points) on 4 vCPUs.", "r²SCAN single point with band energies, 3 runs (12 atoms, 25 k-points): from 6 s (bands at 6 k-points) to 29 s (bands at 33 k-points) on 4 vCPUs, summing to 50 s.", "r²SCAN+SOC single point with band energies (12 atoms, 25 k-points, with a search for the band edges over many further k-points): 14 s on 16 vCPUs (AMD EPYC).", "Together these used 20 vCPU-minutes.", "Of these, the runs added for a study of the band edges with spin–orbit coupling (methods run: r²SCAN, r²SCAN+SOC) used 8.8 vCPU-minutes.", "A calculation may also rest on runs that weren't added for it."]}}